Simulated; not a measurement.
{"formula": "Cd(NH3)2I2", "space_group": "C2/m", "property": "band gap", "method": {"name": "HSE06, without phonons or spin–orbit coupling, but for the values that name the coupling", "program": "dft", "known_error": "In our tests on 150 semiconductors to which it gave 1 to 4 eV, HSE06 missed the measured gap by 0.3 eV on average, and was up to about 1 eV too narrow in ionic ones."}, "notes": ["The change that spin–orbit coupling makes to the gap is from HSE06 made self-consistent with it.", "In our tests on 16 gaps under 4 eV, HSE06 with the coupling was 0.2 eV narrower than measured on average, and it can be 1 eV narrower in an ionic crystal."], "structure": {"cell": {"a": 8.995, "b": 8.823, "c": 4.369, "beta": 90.46}, "sites": [["Cd", "2a", 0, 0, 0], ["N", "4i", 0.2521, 0, 0.0043], ["H", "4i", 0.2962, 0, 0.7906], ["H", "8j", 0.2059, 0.4075, 0.8849], ["I", "4h", 0, 0.2426, 0.5]], "relaxed_in": "r²SCAN+rVV10", "starting_structure": "a guess, made by putting other elements into another crystal's structure, and relaxing or resizing it with learned potentials"}, "values": {"band_gap_eV": 3.88, "gap_type": "direct", "valence_top_at": "Γ", "conduction_bottom_at": "Γ", "least_direct_gap_eV": 3.88, "band_gap_with_spin_orbit_eV": 3.75, "least_direct_gap_with_spin_orbit_eV": 3.75}, "ground_state": {"method": "r²SCAN+rVV10", "program": "dft", "energy_above_hull_meV_per_atom": 0, "band_gap_eV": 3.34, "band_gap_with_spin_orbit_eV": 3.21, "magnetic_order": "none"}, "run_times": {"this_property": ["HSE06 single point with band energies (11 atoms, 36 k-points, bands at 5 k-points): 10 s on 16 vCPUs (AMD EPYC).", "HSE06 single point (11 atoms, 30 k-points): 8 s on 16 vCPUs (AMD EPYC).", "HSE06+SOC single point (11 atoms, 30 k-points): 29 s on 16 vCPUs (AMD EPYC).", "Together these used 13 vCPU-minutes."]}}